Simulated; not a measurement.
{"property": "local vibrational modes of a defect", "host": "anatase TiO₂", "formula": "TiO2", "defect": "N on a site of O paired with N on a site of O", "symbol": "N_O–N_O", "charge": "+4", "space_group_of_the_host": "I4_1/amd", "series": ["Local modes of N on a site of O paired with another defect, in anatase TiO₂", "Local modes of N_O–N_O in anatase TiO₂, by charge", "Local modes of N_O–N_O(+4) across hosts"], "method": "Every value is calculated by DFT, and not measured, in the plane-wave PAW program VASP 6.6.1, and is in the meta-GGA r²SCAN unless it's under another method's name. The cell has 72 sites, on the lattice of r²SCAN in our DFT code, with one mean-value k-point, a cutoff of 500 eV and the PAW files N_GW_new, O_GW_new and Ti_sv_GW. Its charge has a uniform background, and its forces no correction for that. Each run began with a rough one in PBEsol, from neutral atoms, whose mismatch in charge can set off a BRMIX warning there. The form and spin that it starts from were the lowest at this charge in HSE06, in a search of many sites, shapes and spins in our DFT code, on an earlier build, in which this charge is stable for some Fermi levels. That leaves out states whose carrier spreads into the host's bands. Such a search misses a lower form in about 4% of cases. r²SCAN relaxed that start, and moved each light atom (N#2 and N#1) by ±0.02 Å along three axes. The other force constants began as the perfect supercell's in r²SCAN, with guessed springs for new bonds. Those that a local mode needs were then calculated, by further moves along it, until at least 95% of it lay along calculated moves. That analysis is by our own code. To compare methods, the screened hybrid HSE06 and the GGAs PBEsol and RPBE were each set to relax the defect in that cell, and to move it there along the highest of those modes, up to three (only the highest of a degenerate set), allowing for a small change in their shape. All keep that one lattice. Each method's own would change its values. There is no dispersion term, spin–orbit coupling, temperature or zero-point expansion of the lattice.", "lab_check": "For modes of heavier atoms, r²SCAN passed a check against 45 measured lines in semiconductors, with none in an oxide. It found no mode for one. Its harmonic values of the rest were 2.0% off on average and 9% at worst, and its changes between defects in one host were 8% off, with the right sign in 269 of the 270 that were over 3%. HSE06 was about 2% off, and PBEsol and RPBE 3 to 4% too low. Over both H and heavier atoms, 45 isotope shifts were 4.6% off. Most of the measured lines were read in abstracts, reviews and tables, and no mode in a gap of the host's bands was among them.", "known_error": "In 95 defects in oxides, nitrides and other crystals with wide gaps, a cell of about twice this size changed local modes by 0.5% on average and 2.6% at most, but for one that relaxed otherwise. A 2×2×2 k-mesh changed those of about 120 defects by 0.2% on average and 3% at most. Harder PAW files at 950 eV changed 115 defects' modes by 0.5% on average and 7% at most. Moving every atom changed three defects' by at most 0.2%. A mode near a band's edge can count as local in one cell and not in another, and one can be missed if it's weakly localised, above all in a gap, or if it lies mostly on a displaced neighbour. Under 1,000 cm⁻¹ HSE06's values, which come from its forces, are now and then rough. ", "definitions": "A local mode here lies outside the perfect crystal's phonon bands (over 1% above their top, or in a gap and 2.5% clear of them), and has at least 30% of its kinetic energy on the light atoms and their neighbours. The defect's other atoms may have modes of their own, which are given apart, and only where they were calculated and lie over 2% above the bands. The point group is that of the atoms within about 3 Å of the defect, to 0.05 Å. Modes that it makes degenerate are given as one, at their mean, since the cell's shape and its k-points can split them, and can lower the point group too. Wavenumbers are harmonic unless they're called anharmonic, and are for each element's commonest isotope. Whether a mode shows in infrared absorption or Raman scattering isn't calculated. A light atom's force constants and own wavenumbers are with every other atom held, along its three principal axes, and aren't lines of a spectrum. Its quartiles are those of the wavenumbers among which its kinetic energy along that axis is shared once all atoms move. Inside the host's bands these are rough, since they rest mostly on the perfect crystal's force constants, and are no sharp lines. A small v is a vacancy.", "notes": ["HSE06 gave no result. Its relaxation stopped with forces of 0.07 eV/Å."], "structure_in_r²SCAN": {"shape": "One N lies between the sites, with 1 N at 1.11 Å, 7 O at 2.33 to 2.97 Å and 3 Ti at 2.42 to 2.82 Å. One N lies between the sites, with 1 N at 1.11 Å, 7 O at 2.33 to 2.96 Å and 3 Ti at 2.42 to 2.83 Å. A 3-fold site of O is empty, 1.10 Å from the N and 2.02 Å from the N. A 3-fold site of O is empty, 2.02 Å from the N and 1.10 Å from the N. The two empty sites are 2.79 Å apart. Those two atoms are 1.11 Å apart.", "point_group": "C2", "atoms_Å": {"N#1": "0.000 0.000 0.000", "N#2": "-0.780 -0.779 0.106", "Ti#3": "0.961 2.216 -0.013", "Ti#4": "-2.995 -1.742 0.117", "Ti#5": "1.311 -2.091 0.051"}, "largest_force_left_eV/Å": 0.008}, "electrons_in_r²SCAN": {"net_spin_μB": 0, "least_gap_within_one_spin_at_the_k_point_eV": 3.0, "energies_of_other_net_spins_above_it_unrelaxed_eV": {"2 μB": 3.03}}, "top_of_the_host's_phonon_bands_in_r²SCAN": "886 cm⁻¹, from the force constants of a perfect cell of 162 sites. Those lack the long-range field of the longest longitudinal optical waves, which may lie higher, or in a gap. Without that field a gap among the optical bands can also close, and a mode in it then isn't listed.", "local_modes": [{"r²SCAN_wavenumber_cm⁻¹": 2340, "degeneracy": 1, "lies": "164% above the host's phonon bands", "motion": "It mainly stretches N#1–N#2.", "shares_of_its_kinetic_energy": {"N#1": 0.5, "N#2": 0.5}, "moves_for_a_longest_of_1": {"N#1": "0.70 0.71 -0.09", "N#2": "-0.71 -0.70 0.09"}, "changes_of_bonds_with_those_moves": {"N#1–N#2": 2.0, "N#2–Ti#4": -0.93, "N#2–Ti#5": 0.23, "N#1–Ti#3": -0.93, "N#1–Ti#5": 0.23}, "direction_of_N#2's_move": "85° from the c axis", "isotopes_in_r²SCAN": [{"change": "¹⁵N in place of ¹⁴N at N#2 and N#1", "wavenumber_cm⁻¹": 2260, "shift_cm⁻¹": -79.1}], "by_method_cm⁻¹": {"r²SCAN": 2340, "PBEsol": 2260, "RPBE": 2252}, "methods'_range_as_%_of_their_mean": 3.8}], "light_atoms_in_r²SCAN": [{"atom": "N#2", "neighbours_Å": {"N#1": 1.107, "Ti#4": 2.416, "Ti#5": 2.47}, "principal_axes": [{"axis": "-0.70 -0.70 0.09", "force_constant_eV/Å²": 141.8, "own_wavenumber_cm⁻¹": 1659, "quartiles_cm⁻¹": [150, 720, 2340]}, {"axis": "-0.69 0.71 0.12", "force_constant_eV/Å²": 6.63, "own_wavenumber_cm⁻¹": 359, "quartiles_cm⁻¹": [320, 360, 400]}, {"axis": "0.14 -0.02 0.99", "force_constant_eV/Å²": 3.51, "own_wavenumber_cm⁻¹": 261, "quartiles_cm⁻¹": [230, 260, 280]}]}, {"atom": "N#1", "neighbours_Å": {"N#2": 1.107, "Ti#3": 2.415, "Ti#5": 2.469}, "principal_axes": [{"axis": "-0.71 -0.70 0.09", "force_constant_eV/Å²": 141.8, "own_wavenumber_cm⁻¹": 1660, "quartiles_cm⁻¹": [150, 770, 2340]}, {"axis": "-0.71 0.70 -0.11", "force_constant_eV/Å²": 6.59, "own_wavenumber_cm⁻¹": 358, "quartiles_cm⁻¹": [320, 350, 390]}, {"axis": "-0.01 0.14 0.99", "force_constant_eV/Å²": 3.52, "own_wavenumber_cm⁻¹": 261, "quartiles_cm⁻¹": [240, 260, 280]}]}], "bonds_by_method_Å": {"N#1–N#2": {"r²SCAN": 1.107, "PBEsol": 1.119, "RPBE": 1.12}}, "host_crystal": {"primitive_cell_Å": ["-3.7775 0.0000 0.0000", "0.0000 -3.7775 0.0000", "1.8888 1.8888 4.7904"], "supercell_matrices": {"72 sites": [[-1, -1, -2], [-2, 2, 0], [3, 1, 1]]}}, "run_times": ["r²SCAN relaxation, force constants and local modes, in VASP, in the small cell (72 atoms): 4,947 s on 16 vCPUs (AMD EPYC).", "another method's or cell's relaxation and displacements, in VASP, with no result: 4,811 s on 32 vCPUs (AMD EPYC).", "PBEsol relaxation and displacements, in VASP, in the small cell (72 atoms): 1,523 s on 16 vCPUs (AMD EPYC).", "RPBE relaxation and displacements, in VASP, in the small cell (72 atoms): 1,423 s on 16 vCPUs (AMD EPYC).", "r²SCAN single point at another spin, in VASP, in the small cell (72 atoms): 435 s on 16 vCPUs (Intel Xeon)."]}